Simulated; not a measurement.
{"what": "One Ar atom of 25 eV hits Si(100)-(2×1), with one Cl on each dimer atom, after 3.4 exchanges per nm² of Cl for F, along the normal, as an ion from a plasma would", "aimed_at": "point 1 of an evenly scattered sequence", "series": "Other records change one of the energy, the projectile, the angle, the aim and the surface.", "method": "Born–Oppenheimer dynamics on r²SCAN forces from plane-wave PAW DFT in VASP, at a cutoff of 400 eV, with the PAW files Si_GW, H_GW, Cl_h, F_GW_new and Ar_GW, the Γ point, Gaussian smearing of 0.08 eV and no dipole correction. Our script moved the atoms by velocity Verlet, with a varying time step. The slab was relaxed in r²SCAN, to forces of 0.03 eV/Å, and starts at rest, with no thermal or zero-point motion. The Ar arrives as a neutral atom with 25 eV far from the surface, and stands for an ion that has been neutralised on its way in. The atoms at the slab's back are on weak springs, with friction and a mass of at least 16 daltons, so that they take up the shock as a deep solid would. Atoms over 6.1 Å to the side of the first contact have a weaker friction, which takes up what would have spread sideways, unless the projectile has touched them or they're off their sites. Spin-polarised states are tried as atoms come loose. They're also tried every 70 steps while a bond is broken. From 126 fs on, up to 32 more trials come every four steps while a recoil of B, C, N, O, S, Se, Mo or W that has been torn from its bonds has no moment, or has come back with a high spin (when a lower one is tried), and up to 20 of them every ten steps while a bond is broken and there's no spin. A torn recoil counts as loose. If a trial's state is lower, and the atom or group that gains the moment is loose, that gets the difference back as motion, having been pulled back by too high a state. Otherwise the difference is lost. Whatever comes clear of the slab is taken out of the cell, and its energy is corrected for the rest of its way by calculating it and the slab apart. The run ends 60 fs after the last atom had 1 eV or was on its way out, or at a limit of time or steps. It goes on for up to 510 fs after the hardest collision while a halogen, or a projectile heavier than He, is driven in and most of the energy is potential, since it may then rebound. If a bond has changed, an atom other than H is over 2 Å from its place, or the slab has gained or lost an atom, it's then relaxed with its back held, which is a sudden quench.", "surface": "The slab was cut from the bulk crystal, with 7 atomic layers and an H-capped back. The lowest 2 layers and their H are held. The modified layer is the lowest of 6,358 structures that a search on learned potentials tried, of which r²SCAN+rVV10 in our DFT code relaxed and ranked the best. It needn't be the form that a plasma leaves. For this impact it was repeated sideways, to 2 times the area and thickened by 2.7 Å of its crystal. The cell is Si₁₄₄Cl₈F₈H₃₂, over 236 Å², and 13.6 Å thick. Here only 64 atoms count as its back, and the rest are free. Before the impact, as judged by distance, 8 of the cell's 8 F atoms are already bonded to the host (as 8 SiF).", "known_errors": "This is one trajectory, and no yield or mean. The first collision changes smoothly with the aim and the energy, but what leaves and what damage stays can change wholly with a shift of a few tenths of an Å, as a real surface's vibrations would bring. The surface is undamaged, where one under a plasma is soon disordered. The electrons stay in their ground state, so an ion's neutralisation energy and any heating of the electrons are left out. Along the part of its path that lies no more than 1 Å outside the slab, Lindhard and Scharff's formula puts the projectile's loss to them at 1.8 eV (7% of its energy), which is only a rough guide for so slow an atom. The usual cells' sizes and frictions were tested with the learned potential NEP89 and a ZBL repulsion, on 780 impacts of Ar at 25 to 75 eV on 13 surfaces, against cells of about 800 to 1,500 atoms, which for the amorphous ones were wider but no deeper. The projectile's fate was the same in 97%, and the energy that it kept differed by a mean 0.4% of the impact's. Where either cell lost an atom off its top, both lost as many in about 70%. The counts of broken bonds differed by 28% of their mean. This sort of impact hasn't been checked against measurements.", "depths": "Depths count down from the host's top, which is the highest atom of its own elements in the slab at rest, outside any loose molecule, and are negative above that. Bonds are judged by distance.", "first_atoms_near_the_line_of_flight_in_r²SCAN": [{"atom": "F", "depth_Å": -1.51, "off_the_line_by_Å": 1.55, "bonded_to": "1 Si", "its_shortest_bond_Å": 1.61, "Bader_charge_e": -0.85}, {"atom": "Si", "depth_Å": 0.0, "off_the_line_by_Å": 1.89, "bonded_to": "3 Si and 1 F", "its_shortest_bond_Å": 1.61, "Bader_charge_e": 0.9}, {"atom": "Si", "depth_Å": 1.21, "off_the_line_by_Å": 0.95, "bonded_to": "4 Si", "its_shortest_bond_Å": 2.35}, {"atom": "Si", "depth_Å": 2.46, "off_the_line_by_Å": 1.42, "bonded_to": "4 Si", "its_shortest_bond_Å": 2.37}], "outcome_in_r²SCAN": "The Ar is reflected, and keeps 1.16 eV (4.6% of its energy). Nothing else leaves within 551 fs. No bond is left broken or new.", "the_trajectory_in_r²SCAN": {"fs": 551, "steps": 212, "the_projectile's_greatest_depth_Å": 1.09, "its_closest_approaches_Å": {"Cl": 2.61, "F": 1.86, "Si": 1.87}, "falls_to_a_lower_electronic_state": ["0.02 eV at 129 fs", "0.11 eV at 285 fs"], "what_came_clear": [{"what": "Ar", "through": "the top", "clear_after_fs": 491, "kinetic_energy_far_away_eV": 1.16, "degrees_from_the_normal": 14, "turned_by_degrees": 166, "cost_of_the_rest_of_its_way_when_taken_out_eV": 0.01}], "greatest_kinetic_energy_of_one_of_the_slab's_atoms_eV": {"Si": {"in_the_trajectory": 3.0, "from_a_head-on_collision_of_two_free_atoms": 24.24}, "Cl": {"in_the_trajectory": 0.9, "from_a_head-on_collision_of_two_free_atoms": 24.91}, "F": {"in_the_trajectory": 3.2, "from_a_head-on_collision_of_two_free_atoms": 21.84}}, "where_the_energy_is_at_the_end_eV": {"the_motion_of_all_that_left": 1.16, "the_motion_of_all_that_stayed": 7.59, "potential_energy": 6.9, "taken_up_by_friction": 9.4, "lost_in_changes_of_electronic_state": 0.13, "lost_by_the_total's_error": -0.18}, "some_steps": {"columns": ["fs", "the projectile's depth, Å", "its kinetic energy, eV", "its nearest atom, Å", "the slab's kinetic energy, eV", "the potential energy, eV"], "rows": [[1.2, -4.55, 25.02, "F 3.41", 0.0, -0.02], [7.1, -3.9, 24.95, "F 2.85", 0.0, 0.05], [13.0, -3.26, 24.39, "F 2.34", 0.01, 0.6], [19.0, -2.62, 22.28, "F 1.96", 0.2, 2.51], [25.2, -2.0, 19.61, "F 1.88", 1.63, 3.75], [31.8, -1.38, 18.98, "F 2.23", 3.63, 2.36], [38.6, -0.77, 17.83, "Si 2.28", 3.91, 3.24], [45.5, -0.19, 15.32, "Si 1.95", 3.6, 6.05], [65.0, 0.88, 6.05, "Si 1.87", 5.9, 13.01], [84.9, 1.09, 0.64, "Si 2.07", 9.64, 14.68], [251.6, 0.61, 0.19, "Si 2.69", 7.54, 15.07], [374.5, -1.77, 1.17, "F 2.94", 9.69, 8.98], [482.5, -4.27, 1.17, "F 3.46", 8.36, 7.93], [524.5, null, null, null, 8.58, 6.67]]}}, "the_hardest_collision": {"about": "The step with the greatest force on the projectile, before anything had left. Its potential energy counts from the slab at rest and the projectile far away, and is a single point in each method on r²SCAN's structures. ", "fs": 65.0, "depth_Å": 0.88, "nearest_atom": "Si", "distance_Å": 1.87, "r²SCAN_force_eV_per_Å": 12.1, "the_projectile's_kinetic_energy_eV": 6.05, "potential_energy_eV": {"r²SCAN": 13.0, "r²SCAN+rVV10": 12.77, "PBEsol": 11.86, "RPBE": 13.45}, "the_methods'_spread": "1.59 eV, which is 6% of the impact's energy"}, "starting_structure": {"about": "36 atoms at and beneath the first contact, relaxed in r²SCAN. All places are in Cartesian Å, with x and y from the aim, and z from the host's top. The line of flight crosses x = y = 0 at z = 3.92.", "cell": [[10.872, 10.872, 0.0], [-10.872, 10.872, 0.0], [0.0, 0.0, 27.6]], "r²SCAN_gap_on_these_k-points_eV": 1.2, "atoms": ["Cl 1.33 2.24 1.93", "Cl -4.10 -3.19 1.93", "Cl 1.32 -3.18 1.92", "Cl -4.11 2.26 1.92", "F -1.51 -0.35 1.51", "F 4.18 -0.61 1.52", "F -1.25 4.83 1.52", "Si -1.89 0.03 0.00", "Si 0.83 2.74 -0.01", "Si -0.88 4.45 0.00", "Si 4.56 -0.98 0.00", "Si -4.60 -2.69 -0.01", "Si -3.60 1.74 -0.01", "Si 1.83 -3.69 -0.01", "Si -0.09 0.95 -1.21", "Si -2.81 -1.77 -1.21", "Si 2.76 -1.90 -1.21", "Si -2.68 3.54 -1.21", "Si 2.63 3.67 -1.21", "Si 0.04 -4.62 -1.21", "Si -5.40 0.82 -1.21", "Si 5.47 0.82 -1.21", "Si 1.33 -0.48 -2.46", "Si -1.38 -3.19 -2.46", "Si 4.05 2.24 -2.46", "Si -1.38 2.24 -2.69", "Si -4.10 -0.47 -2.69", "Si 1.33 4.96 -2.69", "Si 4.05 -3.19 -2.69", "Si -0.02 -1.84 -3.85", "Si 2.70 0.88 -3.85", "Si -2.74 0.88 -4.02", "Si -0.02 3.60 -4.02", "Si -1.35 -0.50 -5.29", "Si 1.37 2.21 -5.29", "Si 1.31 -3.17 -5.29"]}, "run_times": ["r²SCAN relaxation in VASP (192 atoms): 1,744 s on 32 vCPUs (Intel Xeon).", "single points of a free atom or molecule in VASP, in several spin states (r²SCAN) (1 atoms): 32 s on 16 vCPUs (AMD EPYC).", "a leg of a r²SCAN trajectory in VASP, 8 runs (193 atoms): 5,652 to 8,603 s each on 32 vCPUs (AMD EPYC, Intel Xeon).", "single points in VASP (r²SCAN, r²SCAN+rVV10, PBEsol, RPBE), 2 runs (192 to 193 atoms): 691 to 839 s each on 32 vCPUs (AMD EPYC).", "single points of a free atom or molecule in VASP, in several spin states (r²SCAN, r²SCAN+rVV10, PBEsol, RPBE) (1 atoms): 54 s on 16 vCPUs (AMD EPYC).", "r²SCAN single point in VASP, with Bader's charges by critic2 (192 atoms): 251 s on 32 vCPUs (AMD EPYC)."]}